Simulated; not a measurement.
{"formula": "FrRb2HgF6", "space_group": "P2_1/c", "property": "orbital make-up of the electronic states", "method": {"name": "r²SCAN, with Löwdin's projections of the states", "program": "our DFT code", "known_error": "In our tests on 61 crystals, our DFT code and VASP agreed within 0.05 eV on a centre and 1 point on a share nine times in ten, but another choice of orbitals often changes a share by 10 to 60% of itself, and typically moves a centre by 0.1 eV, or by 0.3 for an early metal's d and 0.7 for a metal's p."}, "notes": ["Our DFT code projects the states on free atoms' orbitals, made orthogonal by Löwdin's method, and our own script averages over energy, so counts and shares are approximate.", "A shell's centre is the mean energy of the middle 80% of its filled states, over all its element's atoms, and its marks are the means around their 10% and 90% points. Its count includes its share of the bonds, so a formally empty shell has one too.", "What a shell has below the lowest energy that is counted, as in the 2s bands of N, O and F, is left out, so its count can be short.", "Energies are from the valence-band top, and states are counted down to −12 eV, or −17 for Rb 4p and Hg 5d. A shell may have gaps between its marks, so its centre is a mean and needn't be a level. Weight in a distant band can pull a mark far out, and the centre too.", "The shares of the highest filled and the lowest empty state are means over any states that are degenerate with them. Those within 0.3 eV can differ, since a flatter band nearby can outweigh that state.", "The rest of the states lies in shells that aren't named, such as most elements' outer s, or in no orbital, as between the atoms. Most metals' empty p shells aren't projected on, so their neighbours' counts and shares take in part of that weight.", "These states are calculated without spin–orbit coupling, which would split Hg 5d and Rb 4p.", "The remaining notes are on the crystal's structure and ground state.", "Nearly all the compounds of Fr from which the hull is built are copies of like elements' compounds, so a missing competing phase is likelier than usual.", "r²SCAN can choose the wrong magnetic order, or give one to a crystal that really has none."], "caution": "The crystal's structure or ground state is in some doubt; see the notes after the results.", "structure": {"cell": {"a": 6.68, "b": 7.166, "c": 11.161, "beta": 123.85}, "sites": [["Fr", "2a", 0, 0, 0], ["Rb", "4e", 0.2122, 0.0387, 0.7333], ["Hg", "2d", 0.5, 0, 0.5], ["F", "4e", 0.2179, 0.1603, 0.4778], ["F", "4e", 0.2102, 0.7427, 0.8835], ["F", "4e", 0.4297, 0.1038, 0.3039]], "relaxed_in": "r²SCAN", "starting_structure": "a guess, made by putting other elements into another crystal's structure, with its cell estimated from like compounds, by learned potentials and a fit to DFT's volumes"}, "values": {"filled_shells": {"Rb 4p": {"electrons_per_atom": 6.0, "centre_eV": -8.23, "lower_mark_eV": -8.3, "upper_mark_eV": -8.1}, "Hg 5d": {"electrons_per_atom": 9.5, "centre_eV": -5.1, "lower_mark_eV": -6.4, "upper_mark_eV": -1.6}, "F 2p": {"electrons_per_atom": 5.7, "centre_eV": -2.1, "lower_mark_eV": -4.6, "upper_mark_eV": -0.7}}, "shares_within_0.3_eV_of_the_valence_band_top_percent": {"F 2p": 78, "Hg 5d": 18, "the rest": 3}, "shares_within_0.3_eV_of_the_conduction_band_bottom_percent": {"F 2p": 63, "Hg 5d": 34, "the rest": 3}, "shares_of_the_highest_filled_state_percent": {"F 2p": 78, "Hg 5d": 18, "the rest": 4}, "shares_of_the_lowest_empty_state_percent": {"F 2p": 63, "Hg 5d": 34, "the rest": 3}}, "ground_state": {"method": "r²SCAN", "program": "our DFT code", "energy_above_hull_meV_per_atom": 24, "magnetic_order": "antiferromagnetic"}, "notes_on_the_results": {"notes": ["The highest energy at which Rb 4p holds most of the states is −8.08 eV, and the next band begins 1.05 eV above that.", "The remaining notes are on the crystal's structure and ground state.", "The ground state's band edges weren't searched for again with spin–orbit coupling, so its gap with that may be too wide.", "In r²SCAN, a gap as narrow as this crystal's is often half the real one, or less."]}, "run_times": {"this_property": ["Our DFT code, r²SCAN single point with density of states (40 atoms, 45 k-points, 225-point k-mesh for the density of states, spin-polarised): 14 min on 16 vCPUs (Intel Xeon)."]}}